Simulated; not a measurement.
{"property": "how strain changes a point defect's energies", "host": "SiGe ordered as zinc blende", "formula": "SiGe", "defect": "an interstitial H paired with an interstitial O", "symbol": "H_i–O_i", "method": "Plane-wave PAW DFT, in a supercell of 256 sites with one k-point away from Γ, Gaussian smearing of 0.01 eV and no symmetry, at 0 K and without vibrations, dispersion or spin–orbit coupling. Each charge starts from its own lowest site, structure and spin, which a search of many sites, rebonded shapes and random moves had found in r²SCAN and HSE06, without strain and with an older build. HSE06 relaxed the atoms to 0.005 eV/Å without strain, and to 0.01 at each strain of the series. DD-r²SCAN and r²SCAN each moved the atoms again, without strain. Each method has its own lattice and elastic constants, and its cutoff's middle is 510 eV in HSE06, 570 eV in DD-r²SCAN and 570 eV in r²SCAN. DD-r²SCAN is a dielectric-dependent global hybrid on r²SCAN, whose 7.7% of exact exchange is the inverse of r²SCAN's optical permittivity. G₀W₀ gives only the slope of the host's gap, on r²SCAN's orbitals and lattice and among 6×6×6 k-points. Each relaxed cell was searched for lower electronic states. A strained one starts from the unstrained structure and magnetic order, so another form may come lower under strain. Dipoles come from the stress less the perfect supercell's, averaged over the defect's own symmetry. Charged formation energies have Kumagai and Oba's correction, with r²SCAN's static permittivity and its slope in the strain. Their dipoles take the band edge's own slope, in place of the program's estimated offset.", "known_error": "Against measurements, and as a share of their mean size, HSE06 missed the volumes of 12 dopants in Si, Ge, GaAs and diamond by 20% on average, the pressure shifts of 16 levels in Si, Ge, GaAs and InP by 19%, and the traceless dipoles of 6 defects in Si and diamond by 26%, with every clear sign right. Most of those levels' shifts are largely the band's own. No other host was checked, and so no oxide or nitride.", "definitions": "Strain and stress are positive in tension. The conventional cell's a lies along x and its b in the plane of x and y, and tensors are listed as xx, yy, zz, yz, xz and xy. The elastic dipole is minus the formation energy's slope in the strain, with the atoms' chemical potentials fixed. The relaxation volume is that energy's slope in the pressure, where 1 Å³ is 6.24 meV/GPa. It's the crystal's change of volume at a fixed number of sites. An atom's listed neighbours are only its nearest, and may leave out bonds that are over about a tenth longer. A charged defect's values depend on where its electrons go, and have the Fermi level tied to the valence band's top unless they name the conduction band. Where a strain splits either edge, dipoles and slopes take its mean, while the series takes the highest valence state and the lowest conduction one. Under biaxial strain the crystal is a film on the named plane with a free face, and under uniaxial stress a bar along the named direction with free sides, both by linear elasticity. Slopes are for the printed orientation under each equivalent plane or direction. The series takes at each sign the one that lowers the energy most, as if the defect could turn. Each charge is oriented and turned by itself, so the difference of two charges' printed slopes needn't be a level's.", "notes": [], "host_crystal": {"space_group": "F-43m", "a_b_c_Å": {"HSE06": [5.551, 5.551, 5.551], "DD-r²SCAN": [5.538, 5.538, 5.538], "r²SCAN": [5.547, 5.547, 5.547]}, "volume_per_atom_Å3": {"HSE06": 21.38, "DD-r²SCAN": 21.24, "r²SCAN": 21.33}, "bulk_modulus_GPa": {"HSE06": 85, "DD-r²SCAN": 87, "r²SCAN": 84}, "elastic_constants_in_HSE06_GPa": {"C11": 150, "C12": 53, "C44": 76}, "band_gap_eV": {"HSE06": 1.1, "DD-r²SCAN": 1.08, "r²SCAN": 0.77}, "gap_under_pressure_meV_per_GPa": {"HSE06": -17.4, "DD-r²SCAN": -16.5, "r²SCAN": -17.6, "G₀W₀": -11.4}, "dipole_to_add_per_unit_charge_for_the_conduction_band_in_HSE06_eV": [-1.5, -1.5, -1.5, 0.0, 0.0, 0.0]}, "states": [{"charge": 1, "net_spin_μB": 0, "structure_in_HSE06": {"point_group_within_0.04_Å": "1", "in_words": "One H lies between the sites, with 1 O at 0.97 Å. One O lies between the sites, with 1 H at 0.97 Å, 1 Si at 1.73 Å and 1 Ge at 1.94 Å. One Ge has 1 O at 1.94 Å and 3 Si at 2.37 to 2.40 Å, and lies 0.63 Å from a site of Ge, which in the perfect crystal has 4 neighbours at a mean 2.40 Å. The host's other largest moves are Si by 0.49 Å.", "nearest_atoms_Å": ["Ge -0.20 0.76 -1.16", "H -0.26 -0.39 0.91", "O 0.46 -0.38 0.26", "Si 1.78 -1.29 0.90", "Si 1.59 1.86 -2.26", "Si -1.34 -0.98 -2.31", "Si -1.38 1.96 0.54"]}, "Bader_charges_and_volumes_in_HSE06": "H +0.60 e and 2.0 Å³; O -1.46 e and 14.0 Å³; Ge -0.02 e and 21.4 Å³; the perfect host's Ge -0.29 e and 23.2 Å³; the perfect host's Si +0.29 e and 19.5 Å³", "elastic_dipole_eV": {"HSE06": [8.3, 9.2, 9.0, -4.7, 4.7, -3.9], "DD-r²SCAN": [8.4, 9.3, 9.1, -4.8, 4.8, -4.0], "r²SCAN": [8.3, 9.2, 9.0, -4.7, 4.7, -3.9]}, "relaxation_volume_Å3": {"HSE06": 16.6, "DD-r²SCAN": 16.5, "r²SCAN": 16.8}, "relaxation_volume_with_the_Fermi_level_at_the_conduction_band_Å3": {"HSE06": 13.8, "DD-r²SCAN": 13.9, "r²SCAN": 14.0}, "slopes_of_the_formation_energy": {"meV_per_%_of_biaxial_strain": {"(0 0 1)": {"HSE06": -111, "DD-r²SCAN": -113, "r²SCAN": -112}, "(0 1 0)": {"HSE06": -108, "DD-r²SCAN": -110, "r²SCAN": -109}, "(1 0 0)": {"HSE06": -122, "DD-r²SCAN": -125, "r²SCAN": -124}}, "meV_per_%_of_strain_under_uniaxial_stress": {"[1 1 0]": {"HSE06": -13, "DD-r²SCAN": -13, "r²SCAN": -13}, "[1 -1 0]": {"HSE06": -94, "DD-r²SCAN": -96, "r²SCAN": -95}, "[1 0 -1]": {"HSE06": -3, "DD-r²SCAN": -4, "r²SCAN": -4}, "[0 1 1]": {"HSE06": -10, "DD-r²SCAN": -10, "r²SCAN": -11}, "[0 1 -1]": {"HSE06": -107, "DD-r²SCAN": -110, "r²SCAN": -109}, "[1 0 1]": {"HSE06": -101, "DD-r²SCAN": -102, "r²SCAN": -101}}}}, {"charge": -1, "net_spin_μB": 0, "structure_in_HSE06": {"point_group_within_0.04_Å": "m", "in_words": "One O lies between the sites, with 1 Si at 1.64 Å and 1 Ge at 1.80 Å. One H lies between the sites, with 1 Si at 1.60 Å. The host's other largest moves are Ge by 0.55 Å and Si by 0.34 Å.", "nearest_atoms_Å": ["O -1.04 -0.38 0.38", "H 1.04 0.38 -0.38", "Si 0.53 -0.70 0.70", "Ge -1.55 0.85 -0.85"]}, "Bader_charges_and_volumes_in_HSE06": "O -1.52 e and 14.5 Å³; H -0.66 e and 7.8 Å³", "elastic_dipole_eV": {"HSE06": [6.4, 6.0, 6.0, -3.6, 4.7, -4.7], "DD-r²SCAN": [6.6, 6.1, 6.1, -3.6, 4.8, -4.8], "r²SCAN": [6.4, 5.9, 5.9, -3.5, 4.7, -4.7]}, "relaxation_volume_Å3": {"HSE06": 11.6, "DD-r²SCAN": 11.6, "r²SCAN": 11.5}, "relaxation_volume_with_the_Fermi_level_at_the_conduction_band_Å3": {"HSE06": 14.4, "DD-r²SCAN": 14.2, "r²SCAN": 14.3}, "slopes_of_the_formation_energy": {"meV_per_%_of_biaxial_strain": {"(0 0 1), (0 1 0)": {"HSE06": -81, "DD-r²SCAN": -84, "r²SCAN": -82}, "(1 0 0)": {"HSE06": -75, "DD-r²SCAN": -76, "r²SCAN": -73}}, "meV_per_%_of_strain_under_uniaxial_stress": {"[1 1 0], [1 0 -1]": {"HSE06": 10, "DD-r²SCAN": 9, "r²SCAN": 9}, "[1 -1 0], [1 0 1]": {"HSE06": -88, "DD-r²SCAN": -90, "r²SCAN": -88}, "[0 1 1]": {"HSE06": 1, "DD-r²SCAN": 1, "r²SCAN": 1}, "[0 1 -1]": {"HSE06": -73, "DD-r²SCAN": -74, "r²SCAN": -72}}}}], "levels": [{"transition": "(+1/-1)", "above_the_valence_band_eV": {"HSE06": 0.67, "DD-r²SCAN": 0.56, "r²SCAN": 0.38}, "growth_of_its_distance_from_the_valence_band_meV_per_GPa": {"HSE06": -16, "DD-r²SCAN": -16, "r²SCAN": -16}, "growth_of_its_distance_from_the_conduction_band_meV_per_GPa": {"HSE06": -2, "DD-r²SCAN": -1, "r²SCAN": -1}}], "agreement_of_the_methods": "Each of the defect's volumes and slopes has 3 methods. Of the 18 that aren't close to zero, they agree on every sign, and their range is a median 2% of the largest size. They agree on the order of the charges' volumes. With r²SCAN in a supercell of 512 sites with its own shape and k-point, the relaxation volume of the charge +1 is 16.7 Å³ against 16.8, which differs by 0% of the host's volume per atom. Its dipole's components change by up to 0.2 eV and its principal values by 0.1, of at most 17.8. With r²SCAN in a supercell of 512 sites with its own shape and k-point, the relaxation volume of the charge -1 is 11.4 Å³ against 11.5, which differs by 1% of the host's volume per atom. Its dipole's components change by up to 0.1 eV and its principal values by 0.1, of at most 14.7.", "series_in_HSE06": {"hydrostatic_pressure": {"volume_change_%": [-1.5, 0.0, 1.5], "pressure_GPa": [1.32, 0.0, -1.23], "band_gap_eV": [1.074, 1.096, 1.118], "charge_+1": {"change_in_formation_energy_meV": [134, 0, -130], "the_same_at_the_conduction_band_meV": [112, 0, -108], "mean_distance_from_H_to_its_1_nearest_O_Å": [0.974, 0.973, 0.973], "mean_distance_from_O_to_its_1_nearest_H_Å": [0.974, 0.973, 0.973]}, "charge_-1": {"change_in_formation_energy_meV": [92, 0, -93], "mean_distance_from_O_to_its_1_nearest_Si_Å": [1.636, 1.637, 1.638], "mean_distance_from_H_to_its_1_nearest_Si_Å": [1.605, 1.6, 1.598]}, "(+1/-1)_above_the_valence_band_eV": [0.651, 0.672, 0.691]}, "biaxial_strain_on_(0 0 1)_unless_another_is_named": {"strain_%": [-2.0, -1.0, 0.0, 1.0, 2.0], "stress_GPa": [-3.53, -1.71, 0.0, 1.6, 3.09], "volume_change_per_unit_strain": 1.29, "band_gap_eV": [0.855, 0.978, 1.096, 0.923, 0.756], "rise_of_the_valence_top_beyond_its_mean_slope_meV": [99, 47, 0, 88, 174], "what_spin–orbit_coupling_would_add_to_that_rise_meV": [1, 0, 0, -29, -41], "charge_+1": {"plane": ["(0 1 0)", "(0 1 0)", null, "(1 0 0)", "(1 0 0)"], "change_in_formation_energy_meV": [313, 155, 0, -34, -68], "the_same_at_the_conduction_band_meV": [71, 36, 0, -207, -409], "mean_distance_from_H_to_its_1_nearest_O_Å": [0.975, 0.974, 0.973, 0.973, 0.973], "mean_distance_from_O_to_its_1_nearest_H_Å": [0.975, 0.974, 0.973, 0.973, 0.973]}, "charge_-1": {"plane": ["(1 0 0)", "(1 0 0)", null, "(0 0 1)", "(0 0 1)"], "change_in_formation_energy_meV": [45, 27, 0, -172, -344], "mean_distance_from_O_to_its_1_nearest_Si_Å": [1.638, 1.638, 1.637, 1.638, 1.64], "mean_distance_from_H_to_its_1_nearest_Si_Å": [1.606, 1.603, 1.6, 1.596, 1.59]}, "(+1/-1)_above_the_valence_band_eV": [0.539, 0.608, 0.672, 0.603, 0.535]}, "uniaxial_stress_along_[1 1 0]_unless_another_is_named": {"strain_%": [-1.0, 0.0, 1.0], "stress_GPa": [-1.62, 0.0, 1.55], "volume_change_per_unit_strain": 0.62, "band_gap_eV": [0.99, 1.096, 1.006], "rise_of_the_valence_top_beyond_its_mean_slope_meV": [71, 0, 42], "what_spin–orbit_coupling_would_add_to_that_rise_meV": [-25, 0, -8], "charge_+1": {"direction": ["[1 0 -1]", null, "[0 1 -1]"], "change_in_formation_energy_meV": [74, 0, -65], "the_same_at_the_conduction_band_meV": [-32, 0, -156], "mean_distance_from_H_to_its_1_nearest_O_Å": [0.974, 0.973, 0.973], "mean_distance_from_O_to_its_1_nearest_H_Å": [0.974, 0.973, 0.973]}, "charge_-1": {"direction": ["[1 1 0]", null, "[1 -1 0]"], "change_in_formation_energy_meV": [-83, 0, -130], "mean_distance_from_O_to_its_1_nearest_Si_Å": [1.638, 1.637, 1.639], "mean_distance_from_H_to_its_1_nearest_Si_Å": [1.601, 1.6, 1.599]}, "(+1/-1)_above_the_valence_band_eV": [0.594, 0.672, 0.64]}}, "run_times": ["HSE06 relaxation and search for lower states of the perfect supercell, in the DFT code (256 atoms): 78 s on one H200.", "HSE06 relaxation and search for lower states, in the DFT code, 2 runs (258 atoms): 97 to 101 s each on one H200.", "HSE06 relaxations and searches for lower states under strain of the perfect supercell, in the DFT code, 5 runs (256 atoms): 139 to 271 s each on one H200.", "HSE06 relaxations and searches for lower states under strain of the perfect supercell, in the DFT code, 3 runs (256 atoms): 151 to 154 s each on one H100.", "HSE06 relaxations and searches for lower states under strain, in the DFT code, 2 runs (258 atoms): 682 to 696 s each on one H200.", "DD-r²SCAN relaxation and search for lower states of the perfect supercell, in the DFT code (256 atoms): 102 s on one H200.", "DD-r²SCAN relaxation and search for lower states, in the DFT code, 2 runs (258 atoms): 111 to 120 s each on one H200.", "r²SCAN relaxation and search for lower states of the perfect supercell, in the DFT code, 2 runs (256 to 512 atoms): 176 to 1,283 s each on 32 vCPUs (AMD EPYC, Intel Xeon).", "r²SCAN relaxation and search for lower states, in the DFT code, 4 runs (258 to 514 atoms): 231 to 2,259 s each on 32 vCPUs (AMD EPYC, Intel Xeon).", "r²SCAN relaxation and search for lower states of the perfect supercell, in the DFT code, in which at least one calculation stopped for want of memory (512 atoms): 427 s on 32 vCPUs (AMD EPYC).", "r²SCAN relaxation and search for lower states, in the DFT code, in which at least one calculation stopped for want of memory, 2 runs (514 atoms): 628 to 667 s each on 32 vCPUs (AMD EPYC)."]}